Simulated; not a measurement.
{"formula": "BaAg10In2", "space_group": "Fmmm", "property": "plasma frequency and Fermi velocity", "method": {"name": "r²SCAN", "program": "The DFT code and BoltzTraP2 26.3.1", "known_error": "In our tests on 28 metals, its plasma frequencies missed the measured ones by 13% in the median and were mostly too high, most of all in the magnets Fe and FeSn, at 1.7 and 2.6 times the measured."}, "notes": ["BoltzTraP2 interpolated the bands from 2385 irreducible k-points. The sums over the Fermi surface are at 300 K, without spin–orbit coupling. The plasma frequency is Drude's, unscreened. All electrons are taken to have one mean free path λ, which isn't calculated. Correlations that make electrons heavier are left out."], "structure": {"cell": {"a": 5.642, "b": 13.339, "c": 14.27}, "sites": [["Ba", "4a", 0, 0, 0], ["Ag", "8e", 0.25, 0.25, 0], ["Ag", "16m", 0, 0.1133, 0.3892], ["Ag", "16m", 0, 0.1827, 0.1731], ["In", "8d", 0.25, 0, 0.25]], "relaxed_in": "r²SCAN", "starting_structure": "a guess, made by putting other elements into a known structure and scaling its cell"}, "values": {"plasma_frequency_eV": 4.69, "rms_fermi_velocity_1e5_m_per_s": 7.75, "resistivity_times_mean_free_path_1e-16_ohm_m2": 18.4, "lowest_plasma_frequency_eV": 4.13, "highest_plasma_frequency_eV": 5.08, "resistivity_times_mean_free_path_along_best_axis_1e-16_ohm_m2": 16.3, "resistivity_times_mean_free_path_along_worst_axis_1e-16_ohm_m2": 23.0}, "ground_state": {"method": "r²SCAN", "program": "dft", "energy_above_hull_meV_per_atom": 72, "magnetic_order": "none"}, "notes_on_the_results": {"notes": ["The plasma frequency is 5.08 eV along b, 4.81 along a and 4.13 along c, with a root mean square of 4.69. On their own k-mesh, these sums have 0.29 states per eV and atom at the Fermi level.", "The resistivity times λ is 16.3 × 10⁻¹⁶ Ω m² along b, 17.2 along a and 23.0 along c, with a harmonic mean of 18.4."]}, "run_times": {"this_property": ["r²SCAN single point with band energies, 13 runs (13 atoms, 160 k-points): from 9 s (bands at 57 k-points) to 80 s (bands at 320 k-points) on 16 vCPUs, summing to 7.2 min.", "BoltzTraP2, band interpolation and Boltzmann transport, 5 runs (13 atoms): from 6 s (5 bands, 57 irreducible k-points) to 34 s (6 bands, 2,385 irreducible k-points) on 4 vCPUs (AMD EPYC), summing to 69 s.", "Together these used 2.0 vCPU-hours."]}}